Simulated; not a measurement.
{"material": "Ru", "structure_type": "hcp", "space_group": "P6_3/mmc (194)", "method": "Plane-wave PAW DFT in our DFT code, on a perfect, fully ordered crystal. r²SCAN, PBEsol and RPBE each relaxed it at 0 K within its space group, and searched its primitive cell for a lower electronic or magnetic state. Each keeps its own lattice. The main method is r²SCAN, whose lattice and moments any further method takes, with no such search. Spin–orbit coupling is left out unless it's named. The values are thermal means at 295 K over the interpolated bands' Fermi surface, of both spins. ρλ is the resistivity times the mean free path if every state has the same path, and at equal specularity and reflection a lower one usually means that walls and grain boundaries cost less. Its mean is that of the mean conductivity. The ballistic conductance is per area of the named plane. Sheets are counted in the double-zone scheme where the space group sticks bands together. VASP's values are at 0 K, by linear tetrahedra on its own bands. A separate HSE06 run did search for a lower state, and the doubts give its result. These values have no lab check of their own.", "conventional_cell_by_method": {"r²SCAN": {"a_A": 2.7041, "c_A": 4.2623}, "PBEsol": {"a_A": 2.6912, "c_A": 4.2476}, "RPBE": {"a_A": 2.7345, "c_A": 4.3121}}, "primitive_cell_in_r²SCAN": {"vectors_A": [[2.7041, 0.0, 0.0], [-1.3521, 2.3418, 0.0], [0.0, 0.0, 4.2623]], "fractional_sites": [["Ru", 0.3333, 0.6667, 0.25], ["Ru", 0.6667, 0.3333, 0.75]]}, "by_method": {"r²SCAN": {"rho_lambda_1e-16_ohm_m2": {"along a": 5.15, "along c": 3.8, "mean": 4.61}, "ballistic_conductance_1e15_S_m2": {"(0001)": 1.68, "(10-10)": 1.41, "(11-20)": 1.47, "(10-11)": 1.62, "mean over all planes": 1.63}, "area_of_both_spins_per_A2": 66.4, "mean_speed_1e5_m_s": 7.6, "states_per_eV_and_atom": 0.77}, "PBEsol": {"rho_lambda_1e-16_ohm_m2": {"along a": 5.11, "along c": 3.78, "mean": 4.58}, "ballistic_conductance_1e15_S_m2": {"(0001)": 1.69, "(10-10)": 1.42, "(11-20)": 1.48, "(10-11)": 1.63, "mean over all planes": 1.64}, "area_of_both_spins_per_A2": 66.8, "mean_speed_1e5_m_s": 7.44, "states_per_eV_and_atom": 0.779}, "RPBE": {"rho_lambda_1e-16_ohm_m2": {"along a": 5.26, "along c": 3.88, "mean": 4.7}, "ballistic_conductance_1e15_S_m2": {"(0001)": 1.64, "(10-10)": 1.38, "(11-20)": 1.44, "(10-11)": 1.59, "mean over all planes": 1.59}, "area_of_both_spins_per_A2": 65.0, "mean_speed_1e5_m_s": 7.01, "states_per_eV_and_atom": 0.847}, "r²SCAN with spin–orbit coupling": {"rho_lambda_1e-16_ohm_m2": {"along a": 5.18, "along c": 3.85, "mean": 4.64}, "ballistic_conductance_1e15_S_m2": {"(0001)": 1.66, "(10-10)": 1.41, "(11-20)": 1.46, "(10-11)": 1.61, "mean over all planes": 1.61}, "area_of_both_spins_per_A2": 65.8, "mean_speed_1e5_m_s": 7.5, "states_per_eV_and_atom": 0.772}, "LAK": {"rho_lambda_1e-16_ohm_m2": {"along a": 5.14, "along c": 3.78, "mean": 4.59}, "ballistic_conductance_1e15_S_m2": {"(0001)": 1.69, "(10-10)": 1.42, "(11-20)": 1.48, "(10-11)": 1.63, "mean over all planes": 1.63}, "area_of_both_spins_per_A2": 66.6, "mean_speed_1e5_m_s": 7.62, "states_per_eV_and_atom": 0.77}, "TASK": {"rho_lambda_1e-16_ohm_m2": {"along a": 5.01, "along c": 3.74, "mean": 4.5}, "ballistic_conductance_1e15_S_m2": {"(0001)": 1.71, "(10-10)": 1.45, "(11-20)": 1.51, "(10-11)": 1.66, "mean over all planes": 1.66}, "area_of_both_spins_per_A2": 67.9, "mean_speed_1e5_m_s": 8.01, "states_per_eV_and_atom": 0.749}, "HSE06": {"rho_lambda_1e-16_ohm_m2": {"along a": 5.23, "along c": 3.8, "mean": 4.65}, "ballistic_conductance_1e15_S_m2": {"(0001)": 1.68, "(10-10)": 1.4, "(11-20)": 1.45, "(10-11)": 1.61, "mean over all planes": 1.61}, "area_of_both_spins_per_A2": 65.7, "mean_speed_1e5_m_s": 8.85, "states_per_eV_and_atom": 0.649}, "r²SCAN in VASP": {"rho_lambda_1e-16_ohm_m2": {"along a": 5.17, "along c": 3.83, "mean": 4.63}, "ballistic_conductance_1e15_S_m2": {"(0001)": 1.68, "(10-10)": 1.41, "(11-20)": 1.47, "(10-11)": 1.61, "mean over all planes": 1.62}, "area_of_both_spins_per_A2": 66.0, "mean_speed_1e5_m_s": 7.57, "states_per_eV_and_atom": 0.769}}, "mean_rho_lambda": {"range_across_methods_as_percent_of_their_mean": 4.3, "over_copper's_in_the_same_functional": {"r²SCAN": 0.701, "PBEsol": 0.702, "RPBE": 0.68, "r²SCAN with spin–orbit coupling": 0.705, "LAK": 0.697, "TASK": 0.685, "HSE06": 0.706, "r²SCAN in VASP": 0.705}}, "sheets_in_r²SCAN_at_0_K_with_at_least_1_percent_of_the_area": [{"copies": 1, "form": "open", "percent_of_the_area": 42.0, "mean_speed_1e5_m_s": 7.45}, {"copies": 1, "form": "closed, around electrons", "percent_of_the_area": 25.0, "mean_speed_1e5_m_s": 6.81}, {"copies": 1, "form": "closed, around electrons", "percent_of_the_area": 20.0, "mean_speed_1e5_m_s": 7.22}, {"copies": 6, "form": "closed, around holes", "percent_of_the_area": 11.0, "mean_speed_1e5_m_s": 10.1}, {"copies": 1, "form": "closed, around holes", "percent_of_the_area": 1.7, "mean_speed_1e5_m_s": 10.3}], "percent_of_the_projected_states_within_0.1_eV_of_the_Fermi_level_in_r²SCAN": {"Ru s": 4, "Ru p": 3, "Ru d": 93}, "notes_on_the_results": {"doubts": ["In HSE06 the program warned of a possible lower state, with a gap or unpaired spins, though true metals can get that warning too. A search of the primitive cell found none."]}, "run_times": ["r²SCAN relaxation of the crystal, with a search for lower electronic states, in our DFT code (2 atoms): 27 s on 16 vCPUs (AMD EPYC).", "PBEsol relaxation of the crystal, with a search for lower electronic states, in our DFT code (2 atoms): 21 s on 16 vCPUs (AMD EPYC).", "RPBE relaxation of the crystal, with a search for lower electronic states, in our DFT code (2 atoms): 22 s on 16 vCPUs (AMD EPYC).", "r²SCAN Fermi surface, in our DFT code (2 atoms): 7 s on 16 vCPUs (AMD EPYC).", "PBEsol Fermi surface, in our DFT code (2 atoms): 5 s on 16 vCPUs (AMD EPYC).", "RPBE Fermi surface, in our DFT code (2 atoms): 4 s on 16 vCPUs (AMD EPYC).", "r²SCAN with spin–orbit coupling Fermi surface, in our DFT code (2 atoms): 9 s on 16 vCPUs (AMD EPYC).", "LAK Fermi surface, in our DFT code (2 atoms): 5 s on 16 vCPUs (AMD EPYC).", "TASK Fermi surface, in our DFT code (2 atoms): 6 s on 16 vCPUs (AMD EPYC).", "HSE06 Fermi surface, in our DFT code (2 atoms): 9 s on 16 vCPUs (AMD EPYC).", "HSE06 Fermi surface after a search for lower electronic states, in our DFT code (2 atoms): 66 s on 16 vCPUs (AMD EPYC)."]}